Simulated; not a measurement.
{"formula": "Zr5PdBi3", "space_group": "P6_3/mcm", "property": "plasma frequency and Fermi velocity", "method": {"name": "r²SCAN", "program": "The DFT code and BoltzTraP2 26.3.1", "known_error": "In our tests on 28 metals, its plasma frequencies missed the measured ones by 13% in the median and were mostly too high, most of all in the magnets Fe and FeSn, at 1.7 and 2.6 times the measured."}, "notes": ["BoltzTraP2 interpolated the bands from 324 irreducible k-points. The sums over the Fermi surface are at 300 K, without spin–orbit coupling. The plasma frequency is Drude's, unscreened. All electrons are taken to have one mean free path λ, which isn't calculated. Correlations that make electrons heavier are left out."], "structure": {"cell": {"a": 8.853, "c": 5.917}, "sites": [["Zr", "4d", "1/3", "2/3", 0], ["Zr", "6g", 0.2664, 0, 0.25], ["Pd", "2b", 0, 0, 0], ["Bi", "6g", 0.6159, 0, 0.25]], "relaxed_in": "r²SCAN", "starting_structure": "a guess, made by putting other elements into another crystal's structure, and relaxing or resizing it with learned potentials"}, "values": {"plasma_frequency_eV": 2.87, "rms_fermi_velocity_1e5_m_per_s": 3.31, "resistivity_times_mean_free_path_1e-16_ohm_m2": 22.1, "lowest_plasma_frequency_eV": 1.89, "highest_plasma_frequency_eV": 4.18, "resistivity_times_mean_free_path_along_best_axis_1e-16_ohm_m2": 10.8, "resistivity_times_mean_free_path_along_worst_axis_1e-16_ohm_m2": 46.6}, "ground_state": {"method": "r²SCAN", "program": "dft", "energy_above_hull_meV_per_atom": 0, "magnetic_order": "none"}, "notes_on_the_results": {"notes": ["The plasma frequency is 1.89 eV in the ab plane and 4.18 along c, with a root mean square of 2.87. On their own k-mesh, these sums have 0.64 states per eV and atom at the Fermi level.", "The resistivity times λ is 46.6 × 10⁻¹⁶ Ω m² in the ab plane and 10.8 along c, with a harmonic mean of 22.1."]}, "run_times": {"this_property": ["r²SCAN single point with band energies, 7 runs (18 atoms, 175 k-points): from 27 s (bands at 30 k-points) to 1.8 min (bands at 320 k-points) on 16 vCPUs (Intel Xeon), summing to 8.1 min.", "BoltzTraP2, band interpolation and Boltzmann transport, 4 runs (18 atoms, 10 bands): from 3 s (60 irreducible k-points) to 5 s (324 irreducible k-points) on 4 vCPUs (AMD EPYC), summing to 18 s.", "Together these used 2.2 vCPU-hours."]}}